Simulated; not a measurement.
{"formula": "Cu2MoTe4", "space_group": "I-42m", "property": "second-order optical susceptibility", "method": {"name": "r²SCAN perturbation theory to third order, for the electrons at low frequency with the ions held, on the structure from r²SCAN+rVV10", "program": "The DFT code, with our own scripts for the figures over directions", "known_error": "The error of these figures isn't known, since our tests against measurement counted no such run."}, "notes": ["The response has local fields but no excitons, and keeps r²SCAN's own gap, which is about 0.5 eV on its k-mesh, though a mesh can miss the band edges.", "Copper's filled 3d levels lie too high in r²SCAN, which often makes the gap far too narrow, so the electrons' response may be several times too large.", "A direction in square brackets is a lattice vector's.", "The values leave out spin–orbit coupling.", "The remaining notes are on the crystal's structure and ground state.", "r²SCAN+rVV10 puts Cu's and Ag's filled d levels too high, so such a compound's gap is typically 0.6 to 1.1 eV too narrow, and can close."], "caution": "Some of these results are doubtful; see the notes after them.", "structure": {"cell": {"a": 5.726, "c": 11.769}, "sites": [["Cu", "4c", 0, 0.5, 0], ["Mo", "2a", 0, 0, 0], ["Te", "8i", 0.2514, 0.2514, 0.1331]], "relaxed_in": "r²SCAN+rVV10", "starting_structure": "a guess, made by putting other elements into a structure that a learned potential had relaxed, and scaling its cell"}, "values": {"powder_d_pm_per_V": null, "largest_d_with_pump_and_harmonic_polarised_alike_pm_per_V": null}, "ground_state": {"method": "r²SCAN+rVV10", "program": "dft", "energy_above_hull_meV_per_atom": 53, "magnetic_order": "none"}, "notes_on_the_results": {"notes": ["This run failed a check, so its figures are only in these notes, as calculated, and aren't given as values. In r²SCAN+rVV10 the least direct gap is only 0.66 eV, under our limit of 0.7 eV, below which a response of third order depends strongly on the gap, and may not be converged.", "d = χ⁽²⁾/2 in pm/V, with x, y and z along a, b and c: d₁₄ = +222, and symmetry gives the rest.", "Kurtz and Perry's root mean square over orientations, as for a powder, is 187 pm/V. With the pump and its harmonic polarised alike, d reaches 256 pm/V, along [221].", "The electrons' refractive index at low frequency is 3.585 for light polarised across c and 3.329 along it. Miller's ratio, the powder's d over the cube of the mean susceptibility of 11.3, is 0.131 pm/V. The run bounds its own numerical error at 0.01 pm/V in an entry of d."]}, "run_times": {"this_property": ["r²SCAN DFPT Raman tensors and χ⁽²⁾ with their ground state (7 atoms, 4×4×4 k-mesh, 8×8×8 k-mesh for the density and further k-points of its own for the field's response): 3.3 min on 16 vCPUs (AMD EPYC)."]}}